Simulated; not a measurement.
{"formula": "Cr2ZrO8", "space_group": "Pmn2_1", "property": "Bader charges", "method": {"name": "r²SCAN, with Bader's analysis of the density", "program": "our DFT code", "known_error": "In our tests on over 100 crystals, our DFT code's and VASP's mean charges of an element differed by 0.01 e in the median, and by about 0.3 e at most, in perchlorates, where our DFT code's match a calculation with all the electrons."}, "notes": ["Sites are numbered by element in the order of the structure's list, and are given only where an element's atoms differ by 0.05 e or more.", "A Bader charge is not an oxidation state: in a salt it's usually smaller, and in an alloy it also counts how the atoms share the space.", "Our own script averages the atoms' charges, and gives any maximum of the density on a bond between two like atoms of a non-metal or metalloid to those atoms.", "The remaining notes are on the crystal's structure and ground state.", "In a chromate or an alkali metal's vanadate, the gap in r²SCAN can be too wide, as four were by 15 to 23% in our tests."], "values": {"mean_charges_e": {"Cr": 2.24, "Zr": 2.76, "O": -0.9}, "charges_of_unlike_sites_e": {"O1": -0.98, "O2": -0.64, "O3": -0.99, "O4": -0.66, "O5": -1.0, "O6": -0.98}, "mean_basin_volumes_Å3": {"Cr": 7.3, "Zr": 10.3, "O": 17.8}}, "structure": {"cell": {"a": 5.68, "b": 7.622, "c": 8.814}, "sites": [["Cr", "2a", 0, 0.0369, 0], ["Cr", "2a", 0, 0.5852, 0.3233], ["Zr", "2a", 0, 0.2459, 0.6178], ["O", "2a", 0, 0.1021, 0.8203], ["O", "2a", 0, 0.1996, 0.1077], ["O", "2a", 0, 0.4018, 0.4266], ["O", "2a", 0, 0.7477, 0.4317], ["O", "4b", 0.2377, 0.9144, 0.0341], ["O", "4b", 0.2401, 0.5943, 0.2154]], "relaxed_in": "r²SCAN", "starting_structure": "a guess, made by putting other elements into another crystal's structure, and relaxing or resizing it with learned potentials"}, "ground_state": {"method": "r²SCAN", "program": "our DFT code", "energy_above_hull_meV_per_atom": 0, "magnetic_order": "none"}, "notes_on_the_results": {"notes": ["The basins leave out 12% of the cell, where the density is under 0.001 electrons per bohr³."]}, "run_times": {"this_property": ["Our DFT code, r²SCAN single point with Bader charges (22 atoms, 120 k-points): 23 s on 16 vCPUs (AMD EPYC)."]}}